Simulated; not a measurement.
{"formula": "CoAuS2", "space_group": "R-3m", "property": "Bader charges", "method": {"name": "r²SCAN, with Bader's analysis of the density", "program": "our DFT code", "known_error": "In our tests on over 100 crystals, our DFT code's and VASP's mean charges of an element differed by 0.01 e in the median, and by about 0.3 e at most, in perchlorates, where our DFT code's match a calculation with all the electrons."}, "notes": ["A Bader charge is not an oxidation state: in a salt it's usually smaller, and in an alloy it also counts how the atoms share the space.", "Our own script averages the atoms' charges, and gives any maximum of the density on a bond between two like atoms of a non-metal or metalloid to those atoms.", "The values leave out spin–orbit coupling.", "The remaining notes are on the crystal's structure and ground state.", "With spin–orbit coupling a gap in r²SCAN is usually too narrow, so it needn't be nearer the real one than the gap without."], "values": {"mean_charges_e": {"Co": 0.81, "Au": 0.16, "S": -0.49}, "mean_basin_volumes_Å3": {"Au": 23.4, "Co": 9.0, "S": 17.5}}, "structure": {"cell": {"a": 3.358, "c": 20.704}, "sites": [["Co", "3a", 0, 0, 0], ["Au", "3b", 0, 0, 0.5], ["S", "6c", 0, 0, 0.3883]], "relaxed_in": "r²SCAN", "starting_structure": "a guess, made by putting other elements into a known structure and scaling its cell"}, "ground_state": {"method": "r²SCAN", "program": "our DFT code", "energy_above_hull_meV_per_atom": 0, "magnetic_order": "none"}, "notes_on_the_results": {"notes": ["The remaining notes are on the crystal's structure and ground state.", "The crystal's relaxation began in space group P2_1/m with 8 atoms in the primitive cell, and ended within 0.03 Å of the higher symmetry of space group R-3m.", "At its size, the gap in r²SCAN is typically 20 to 40% too narrow, by our tests, and can be under half the real one."]}, "run_times": {"this_property": ["Our DFT code, r²SCAN single point with Bader charges (4 atoms, 722 k-points): 17 s on 4 vCPUs (Intel Xeon)."]}}